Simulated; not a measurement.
{"property": "segregation of a dopant, solute or vacancy to a planar fault", "host": "Mo", "host_structure": "bcc", "fault": "top of the slip by 1/2[1 -1 1] on (1 1 0)", "guest": "Bi on a site of Mo", "series": ["Guests on sites of Mo at the top of the slip by 1/2[1 -1 1] on (1 1 0) in bcc Mo"], "definition": "A segregation energy is that of the cell with the guest at a site, less that with it at the reference, 10.1 Å from the fault's middle. A negative one means that the fault binds the guest. The crystal has slipped by 0.50 of the vector, where its energy is highest, so a negative one lowers the barrier to slip.", "method": "r²SCAN, with plane waves and PAW, in a fixed periodic cell of 120 sites, in which the faults lie 22 Å apart and the guest 8.9 Å from its images. The learned potential PET-MAD, which knows no charge, relaxed 15 starts, with the guest or its neighbours pushed off each site. r²SCAN relaxed every atom, from each ideal site, keeping each start's symmetry, with each atomic plane's centre held sideways. The plane waves faded out smoothly about a cutoff of 450 eV, with Gaussian smearing of 0.2 eV, and energies are taken to zero width. It was relaxed on 4×3×1 k-points, and its energy is on 7×6×2 (generalised). The DFT code's search for lower electronic states ran on each final structure, on the coarser mesh, and included magnetic ones. PBEsol and RPBE repeated the main sites as single points on r²SCAN's structures, at 300 and 300 eV. The structures were scaled by 0.993 for PBEsol and 1.008 for RPBE, which brings the pure host to that functional's own volume. There is no spin–orbit coupling, and no vibration or temperature. Neighbours are listed out to 3.33 Å, or to 1.22 times the nearest one's distance if that is more.", "known_errors": "These segregation energies haven't been checked against measurements. Wider or longer cells, or denser k-meshes, moved the energies of ten substitutional solutes in nonmagnetic elemental metals by 0.005 eV (5%) on average, and at most by 0.02. Larger cells weren't tried in compounds. A search with three times the starts and no symmetry changed one of 13 cases drawn at random, none of them an interstitial, by over 0.01 eV. That was Ni in TiN, by 0.06, which can leave its site in several directions. A metal's expansion is an estimate, corrected by the finer mesh's stress and a guessed stiffness, and can differ by 0.05 Å from its relaxed structure's.", "doubts": ["Some of these results are doubtful; see the notes after them."], "segregation_energy_on_the_site_nearest_the_fault's_middle_eV": {"r2SCAN": -1.084, "PBEsol": -1.049, "RPBE": -1.021}, "agreement": "The methods agree on the sign. They span 0.063, or 6% of their mean size.", "sites": [{"height_ang": -1.21, "segregation_energy_eV": {"r2SCAN": -1.084, "PBEsol": -1.049, "RPBE": -1.021}, "r2SCAN": {"without_the_guest": {"neighbours_ang": "2 Mo at 2.723, 4 Mo at 2.729, 2 Mo at 2.787, 2 Mo at 3.145, 2 Mo at 3.151", "bader_charge_e": -0.01}, "neighbours_ang": "2 Mo at 2.806, 2 Mo at 2.810, 2 Mo at 2.841, 2 Mo at 2.893, 3 Mo at 3.192, 1 Mo at 3.198", "move_off_the_site_ang": 0.06, "bader_charge_e": -0.38, "segregation_on_the_coarser_mesh_eV": -1.123}}, {"height_ang": -3.44, "segregation_energy_eV": {"r2SCAN": 0.017, "PBEsol": 0.026, "RPBE": 0.025}, "r2SCAN": {"without_the_guest": {"neighbours_ang": "4 Mo at 2.723, 4 Mo at 2.729, 4 Mo at 3.146, 2 Mo at 3.151", "bader_charge_e": 0.0}, "neighbours_ang": "2 Mo at 2.814, 2 Mo at 2.822, 2 Mo at 2.832, 2 Mo at 2.846, 2 Mo at 3.144, 2 Mo at 3.166, 2 Mo at 3.188", "move_off_the_site_ang": 0.04, "bader_charge_e": -0.4, "segregation_on_the_coarser_mesh_eV": -0.033}}, {"height_ang": -5.66, "segregation_energy_eV": {"r2SCAN": 0.002}, "r2SCAN": {"without_the_guest": {"neighbours_ang": "2 Mo at 2.723, 6 Mo at 2.729, 2 Mo at 3.146, 4 Mo at 3.152", "bader_charge_e": 0.0}, "neighbours_ang": "2 Mo at 2.816, 2 Mo at 2.820, 4 Mo at 2.829, 2 Mo at 3.158, 4 Mo at 3.168", "move_off_the_site_ang": 0.0, "bader_charge_e": -0.38, "segregation_on_the_coarser_mesh_eV": -0.02}}, {"height_ang": -7.89, "segregation_energy_eV": {"r2SCAN": -0.026}, "r2SCAN": {"without_the_guest": {"neighbours_ang": "8 Mo at 2.729, 6 Mo at 3.151", "bader_charge_e": 0.0}, "neighbours_ang": "4 Mo at 2.818, 2 Mo at 2.825, 2 Mo at 2.830, 5 Mo at 3.167, 1 Mo at 3.170", "move_off_the_site_ang": 0.0, "bader_charge_e": -0.39, "segregation_on_the_coarser_mesh_eV": -0.037}}, {"height_ang": -10.11, "role": "the reference", "stands_at_eV": 0.0, "r2SCAN": {"without_the_guest": {"neighbours_ang": "8 Mo at 2.729, 6 Mo at 3.151", "bader_charge_e": 0.0}, "neighbours_ang": "4 Mo at 2.818, 4 Mo at 2.827, 5 Mo at 3.166, 1 Mo at 3.171", "move_off_the_site_ang": 0.0, "bader_charge_e": -0.39}}], "change_in_the_fault's_energy_for_each_percent_of_those_sites_mJ_per_m2": {"about": "It's an estimate for dilute guests spread at random, with no segregation. One part sums the energies on the 6 atomic planes of Mo nearest the fault, and is uncertain by about 3.6, from the reference alone. The other is from the fault's own stress, as each per cent changes the lattice by +0.147%, taken as alike along all axes.", "r2SCAN": -45.4, "its_parts": {"from_the_sites": -48.6, "from_the_lattice": 3.2}}, "relaxation_volume_at_the_reference_from_the_cell's_pressure_r2SCAN_ang3": 7.0, "clean_fault_r2SCAN": {"energy_mJ_per_m2": 1555, "expansion_along_the_normal_ang": 0.18, "volume_for_each_site_ang3": 15.77}, "perfect_crystal_r2SCAN": {"space_group": "Im-3m (229)", "unstrained_cell_to_which_the_indices_refer": {"a_ang": 3.151, "b_ang": 3.151, "c_ang": 3.151, "alpha": 90.0, "beta": 90.0, "gamma": 90.0}, "bulk_modulus_at_fixed_shape_and_sites_GPa": 272}, "structures_r2SCAN": {"about": "The atoms are those nearest the guest, in Å from it, with z along the fault's normal.", "cell_ang": [[7.277, -5.145, 0.0], [1.819, 10.291, 0.0], [0.455, -1.286, 22.457]], "at_a_height_of_-1.21_ang": ["Bi 0.000 0.000 0.000", "Mo 1.380 -0.039 2.441", "Mo -1.387 0.045 2.441", "Mo 2.810 0.001 -0.020", "Mo -2.810 -0.007 -0.013", "Mo 0.919 1.325 -2.337", "Mo -0.922 -1.328 -2.337", "Mo 0.948 -2.731 -0.084", "Mo -0.947 2.732 -0.082", "Mo -1.824 1.284 -2.282", "Mo 1.825 -1.283 -2.283", "Mo 1.820 2.624 -0.072", "Mo -1.825 -2.625 -0.073", "Mo -0.483 -2.606 2.396", "Mo 0.479 2.606 2.399", "Mo 2.271 -2.565 2.371", "Mo -2.276 2.571 2.371", "Mo -3.639 2.572 -0.076", "Mo 3.641 1.291 -2.297", "Mo -3.643 -1.290 -2.298", "Mo 0.014 -3.876 -2.304", "Mo -0.017 3.876 -2.305", "Mo -0.001 0.000 -4.523", "Mo 3.188 2.563 2.366", "Mo -3.185 -2.570 2.369", "Mo 4.100 0.011 2.392", "Mo -0.462 1.291 4.611", "Mo 0.459 -1.289 4.613"], "at_the_reference": ["Bi 0.000 0.000 0.000", "Mo -0.943 2.656 0.005", "Mo 2.818 -0.003 0.002", "Mo 0.940 -2.657 0.003", "Mo -2.819 0.000 0.003", "Mo 0.939 1.328 -2.310", "Mo 0.940 1.327 2.312", "Mo -0.942 -1.332 -2.310", "Mo -0.943 -1.329 2.313", "Mo -1.823 1.288 -2.243", "Mo -1.823 1.289 2.247", "Mo 1.821 -1.291 2.246", "Mo 1.829 2.586 0.004", "Mo 1.823 -1.292 -2.245", "Mo -1.829 -2.591 0.004", "Mo 3.638 -2.574 0.003", "Mo -0.005 3.874 -2.238", "Mo 3.653 1.286 -2.240", "Mo -3.654 -1.289 -2.239", "Mo 3.654 1.285 2.244", "Mo -0.007 3.874 2.243", "Mo 0.005 -3.876 -2.239", "Mo -3.655 -1.288 2.244", "Mo 0.006 -3.877 2.242", "Mo 0.000 -0.002 -4.483", "Mo -0.001 -0.001 4.490"]}, "notes_on_the_results": {"doubts": ["The two farthest sites differ by 0.026 eV, or 2% of the largest energy near the fault, so the reference is that uncertain."]}, "run_times": ["r²SCAN relaxation of the perfect crystal, in the DFT code (1 atoms): 13 s on 8 vCPUs (AMD EPYC).", "r²SCAN single points of the perfect crystal, in the DFT code (10 atoms): 82 s on 8 vCPUs (AMD EPYC).", "r²SCAN relaxations and single points along a slip, in the DFT code (10 atoms): 1,217 s on 16 vCPUs (AMD EPYC).", "a search of a guest's sites and forms on the learned potential PET-MAD (120 atoms): 33 s on 16 vCPUs (AMD EPYC).", "r²SCAN runs of the wide cell without a guest, in the DFT code, 2 runs (120 atoms): 370 to 1,211 s each on 16 vCPUs (AMD EPYC).", "r²SCAN relaxation and single point of a guest at one site, in the DFT code, 5 runs (120 atoms): 1,973 to 2,960 s each on 16 vCPUs (AMD EPYC).", "PBEsol search for the perfect crystal's volume, in the DFT code (1 atoms): 5 s on 8 vCPUs (AMD EPYC).", "PBEsol single points on r²SCAN's structures, in the DFT code, 3 runs (120 atoms): 587 to 772 s each on 16 vCPUs (AMD EPYC).", "RPBE search for the perfect crystal's volume, in the DFT code (1 atoms): 6 s on 8 vCPUs (AMD EPYC).", "RPBE single points on r²SCAN's structures, in the DFT code, 3 runs (120 atoms): 618 to 744 s each on 16 vCPUs (AMD EPYC)."]}